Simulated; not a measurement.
{"formula": "Sr2GeSe2S2", "space_group": "P2_1/m", "property": "band gap", "method": {"name": "HSE06, without phonons or spin–orbit coupling, but for the values that name the coupling", "program": "dft", "known_error": "In our tests on 150 semiconductors to which it gave 1 to 4 eV, HSE06 missed the measured gap by 0.3 eV on average, and was up to about 1 eV too narrow in ionic ones."}, "notes": ["Coordinates of k are in the reciprocal axes of the conventional cell."], "structure": {"cell": {"a": 6.89, "b": 6.706, "c": 8.326, "beta": 107.73}, "sites": [["Sr", "2e", 0.2238, 0.25, 0.0563], ["Sr", "2e", 0.238, 0.25, 0.558], ["Ge", "2e", 0.7744, 0.25, 0.196], ["Se", "2e", 0.5908, 0.25, 0.3908], ["Se", "2e", 0.5983, 0.25, 0.9079], ["S", "4f", 0.0096, 0.0029, 0.7471]], "relaxed_in": "r²SCAN+rVV10", "starting_structure": "a guess, made by putting other elements into another crystal's structure, and relaxing or resizing it with learned potentials"}, "values": {"band_gap_eV": 2.58, "gap_type": "indirect", "valence_top_at": "Γ", "conduction_bottom_at": "zone-boundary point k = (0.5, 0, 0)", "least_direct_gap_eV": 2.63, "least_direct_gap_at": "Γ", "band_gap_with_spin_orbit_eV": 2.56}, "ground_state": {"method": "r²SCAN+rVV10", "program": "dft", "energy_above_hull_meV_per_atom": 0, "band_gap_eV": 2.01, "magnetic_order": "none"}, "notes_on_the_results": {"notes": ["The gap with spin–orbit coupling is HSE06's, less the 0.02 eV that the coupling takes from the gap in r²SCAN on this structure."]}, "run_times": {"this_property": ["HSE06 single point with band energies (14 atoms, 24 k-points, bands at 2 k-points): 20 s on 16 vCPUs (AMD EPYC).", "r²SCAN single point, 2 runs (14 atoms): 13 s (24 k-points) and 25 s (96 k-points) on 4 vCPUs (AMD EPYC).", "r²SCAN single point with band energies (14 atoms, 24 k-points, bands at 84 k-points): 16 s on 16 vCPUs (AMD EPYC).", "r²SCAN single point with band energies, 2 runs (14 atoms, 24 k-points): 12 s (bands at 10 k-points) and 16 s (bands at 20 k-points) on 4 vCPUs (AMD EPYC).", "r²SCAN+SOC single point with band energies (14 atoms, 24 k-points, with a search for the band edges over many further k-points): 18 s on 16 vCPUs (AMD EPYC).", "Together these used 19 vCPU-minutes.", "Of these, the runs added for a study of the band edges with spin–orbit coupling (methods run: r²SCAN, r²SCAN+SOC) used 13 vCPU-minutes.", "A calculation may also rest on runs that weren't added for it."]}}